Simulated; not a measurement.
{"material": "Fm-3m Al(110) on P-3m1 La₂O₃(01-11)", "family": "metals on semiconductors and insulators", "design": {"substrate": "La2O3", "film": "Al", "fit": 1}, "method": "One abrupt interface between two stoichiometric slabs in vacuum, at 0 K, with the film strained to the substrate. Indices are on the axes of each space group's standard setting. Each crystal was relaxed beforehand in r²SCAN+rVV10 in VASP. The learned potential PET-MAD ranked its faces and endings, and with D3 chose the arrangement, and but for magnetic metals and some other magnets set the film's thinning and inner displacements and each slab's far face, which DFT holds as they are. r²SCAN+rVV10 in our DFT code (PAW, 480 eV, dipole correction) relaxed up to 6 Å on each side of the interface, and the same atoms of each slab alone, for up to three pairs of endings. The values are those of the pair with the highest work of separation less the cost of its two cuts, which is the potential's less what the bare slabs gain in DFT. Band edges are those of the unstrained bulk crystals in HSE06, plus any spin–orbit shift from r²SCAN in VASP, lined up by the atoms' potentials in each slab's middle, and followed to the interface along any field there.", "check_against_measurements": {"summary": "The barriers were compared with published measurements on 249 pairs, whatever face was measured and with a pair's two barriers related by its measured gap, and were 0.45 eV off for electrons and 0.53 for holes (root mean square), with the largest misses on wide gaps. Their differences between two substrates under one metal beat predicting none, though for electrons only narrowly without the gaps of over 5 eV, but those between two metals on one substrate didn't: they were 0.44 eV off against 0.38, though 70% of those measured at 0.2 eV or more had the right sign. The works were compared with those of 62 pairs, mostly from liquid drops on ceramics or glass and then raised by 28% (the median by which the solid metals' calculated surface energies exceed their liquids' measured surface tensions), and were 0.76 J/m² too high on average, most of all on nitrides, SiC and diamond, and their differences were worse than predicting none (1.04 against 0.54 J/m²). The dipole is unchecked. Where two metals' barriers were calculated to differ by 0.65 eV or more, the measured difference was typically a third of that, so a ranking of metals is the calculation's, and may not hold in real contacts. The 25 electron barriers that were calculated at 0.6 eV or less, with 1.5 eV or more for holes, were 0.5 eV too low on average. About a fifth of the library was added after this comparison: most of its magnets, ordered alloys and semimetals, every crystal of over 24 atoms, and those with Pr, Nd or a noble gas. Eleven electron barriers with those metals, seven of them Cr's, were then 0.77 eV off, or 0.43 without Cr on BN, which was 2.2 eV too low. Three more were stopped unfinished.", "properties": {"electron barrier": {"bar": "missed, with an error in a change of substrate of 0.63 eV, against a bar of 0.40 and 1.31 for predicting no change", "least_change_taken_as_resolved": "0.65 eV"}, "hole barrier": {"bar": "missed, with an error in a change of substrate of 0.80 eV, against a bar of 0.40 and 1.71 for predicting no change", "least_change_taken_as_resolved": "0.8 eV"}}, "failed": {"a barrier's change between two metals on one substrate": "an error of 0.44 eV, against a bar of 0.40 and 0.38 for predicting no change", "work of separation": "an error in a change of 1.04 J/m², against a bar of 0.45 and 0.54 for predicting no change"}}, "known_limit": "Against measurements of liquid metals on crystals with a gap, this method's works of separation did worse than predicting no change. They are those of ideal, clean faces, and can be many times the measured ones, above all on diamond, SiC and nitrides.", "warnings": ["Nothing tests how far the two crystals would react in time, or whether this interface could be grown. Other faces, endings or oxygen contents can give very different values."], "substrate": {"formula": "La2O3", "space_group": "P-3m1", "lattice_lengths_A": [3.924, 3.924, 6.077], "face": "(01-11)", "cells_in_the_ending": 1, "outer_planes_before_relaxing": "O, LaO at 0.8 Å, La at 1.2 Å, O at 1.9 Å", "on_the_relaxed_bare_face": "each element's outermost atom lies at a depth of 0.0 Å for O and 0.6 Å for La", "hse06_gap_eV": 5.27, "r2scan_rvv10_gap_without_spin_orbit_coupling_eV": 4.18, "spin_orbit_coupling_included": true, "bare_ionisation_energy_eV": 5.92, "bare_electron_affinity_eV": 0.65}, "film": {"formula": "Al", "space_group": "Fm-3m", "lattice_lengths_A": [3.978, 3.978, 3.978], "face": "(110)", "cells_in_the_ending": 1, "outer_planes_before_relaxing": "Al, Al at 1.4 Å, Al at 2.8 Å", "note": "The lattice lengths are the unstrained crystal's, and the bare levels the strained film's.", "bare_work_function_eV": 4.16}, "fit": "5 cells of Al(110) on 2 of La₂O₃(01-11), with [001] along [2-1-10], in 54.6 Å² and 115 atoms; the film is strained by −1.0% and −1.4% in the plane and +1.4% along its normal", "values": {"electron_barrier_eV": 1.48, "hole_barrier_eV": 3.79, "work_of_separation_J_per_m2": 1.09, "shortest_distance_across_A": 1.81, "interface_dipole_eV": 2.03}, "standard_errors": {}, "definitions": {"electron_barrier_eV": "The substrate's conduction edge less the Fermi level.", "hole_barrier_eV": "The Fermi level less the substrate's valence edge.", "work_of_separation_J_per_m2": "The energy to part the interface into two relaxed slabs, with the film still strained.", "shortest_distance_across_A": "The shortest distance between an atom of the substrate and one of the film.", "interface_dipole_eV": "How far joining raises the film's levels against the substrate's, from where a common vacuum level puts them."}, "search": ["the learned potential PET-MAD, with D3's dispersion, relaxed 32 placings, and has a work of separation of 1.27 J/m² for this one", "La₂O₃ ends, before relaxing and in one cell of its face, in O, LaO at 0.8 Å, La at 1.2 Å, O at 1.9 Å"], "other_endings": [], "bonding": "shortest distance across 1.81 Å (Al–O, the film's atom first); contacts within 1.17 times their covalent radii and 0.7 Å of both atoms' shortest: Al–O 3.7 per nm² at 1.81 Å, Al–La 7.3 per nm² at 3.42–3.73 Å", "structure": {"cell_A": [[3.924, 0.0, 0.0], [0.0, 13.926, 0.0], [0.0, 0.0, 46.08]], "symbols": "O La O La O O La O La O O La O La O O La O La O O La O La O O La O La O O La O La O O La O La O O La O La O O La O La O O La O La O O La O La O O La O La O O La O La O Al Al Al Al Al Al Al Al Al Al Al Al Al Al Al Al Al Al Al Al Al Al Al Al Al Al Al Al Al Al Al Al Al Al Al Al Al Al Al Al Al Al Al Al Al", "substrate_atoms": 70, "positions_from_the_learned_potential_A": [[1.96, 5.97, 6.58], [3.92, 4.84, 7.16], [1.97, 2.83, 7.59], [3.92, 1.05, 7.72], [1.96, 13.87, 8.37], [0.0, 4.35, 9.44], [1.96, 3.18, 10.06], [3.92, 1.31, 10.27], [0.0, 6.43, 10.65], [1.96, 5.31, 11.29], [1.96, 2.65, 12.39], [0.0, 1.53, 13.06], [0.0, 6.63, 13.32], [1.96, 4.78, 13.58], [0.0, 3.65, 14.24], [3.92, 0.99, 15.35], [0.0, 6.83, 16.02], [1.96, 4.98, 16.28], [3.92, 3.12, 16.54], [1.96, 1.99, 17.21], [3.92, 6.3, 18.32], [1.96, 5.17, 18.99], [0.0, 3.32, 19.25], [1.96, 1.46, 19.51], [0.0, 0.34, 20.18], [1.95, 4.64, 21.31], [3.9, 3.53, 21.97], [1.81, 1.67, 22.33], [1.98, 6.76, 22.51], [0.04, 5.59, 23.22], [3.63, 3.08, 24.3], [1.72, 1.83, 24.84], [3.75, 0.21, 24.82], [3.48, 5.13, 25.46], [1.57, 3.81, 26.24], [3.92, 12.93, 6.58], [1.96, 11.8, 7.16], [0.0, 9.79, 7.59], [1.96, 8.01, 7.72], [3.92, 6.9, 8.37], [1.96, 11.31, 9.44], [3.92, 10.14, 10.06], [1.96, 8.27, 10.27], [1.96, 13.4, 10.65], [0.0, 12.28, 11.29], [3.92, 9.62, 12.39], [1.96, 8.49, 13.06], [1.96, 13.6, 13.32], [3.92, 11.74, 13.58], [1.96, 10.62, 14.24], [1.96, 7.96, 15.35], [1.96, 13.79, 16.02], [0.0, 11.94, 16.28], [1.96, 10.09, 16.54], [0.0, 8.96, 17.21], [1.96, 13.26, 18.32], [0.0, 12.13, 18.99], [1.96, 10.28, 19.25], [3.92, 8.43, 19.51], [1.96, 7.3, 20.18], [0.02, 11.55, 21.3], [1.99, 10.46, 22.01], [0.17, 8.64, 22.47], [3.91, 13.71, 22.43], [1.94, 12.56, 23.14], [2.23, 10.08, 24.4], [0.24, 8.87, 24.99], [2.2, 7.14, 24.93], [2.35, 12.26, 25.4], [0.36, 11.22, 26.27], [0.99, 6.05, 39.5], [2.95, 7.44, 38.15], [0.99, 6.05, 36.67], [2.95, 7.45, 35.28], [0.99, 6.06, 33.83], [2.95, 7.44, 32.44], [1.01, 6.01, 31.07], [2.97, 7.44, 29.72], [1.06, 6.14, 28.37], [0.99, 8.83, 39.5], [2.95, 10.23, 38.15], [0.99, 8.84, 36.67], [2.95, 10.23, 35.28], [0.99, 8.85, 33.83], [2.94, 10.26, 32.43], [0.97, 8.87, 31.09], [2.85, 10.23, 29.6], [0.97, 8.76, 28.4], [0.99, 11.62, 39.5], [2.95, 13.01, 38.15], [0.99, 11.62, 36.67], [2.95, 13.02, 35.28], [0.99, 11.63, 33.83], [2.94, 13.05, 32.36], [0.95, 11.66, 31.0], [2.87, 12.97, 29.37], [0.7, 11.42, 28.02], [0.99, 0.48, 39.5], [2.95, 1.87, 38.15], [0.99, 0.48, 36.67], [2.95, 1.88, 35.28], [0.99, 0.49, 33.83], [2.96, 1.85, 32.35], [0.99, 0.48, 30.87], [3.02, 1.91, 29.41], [0.99, 0.49, 28.1], [0.99, 3.26, 39.5], [2.95, 4.66, 38.15], [0.99, 3.27, 36.67], [2.95, 4.66, 35.28], [0.99, 3.27, 33.83], [2.97, 4.63, 32.41], [1.02, 3.25, 30.98], [3.06, 4.64, 29.5], [1.22, 3.37, 27.95]], "relaxed_positions_A": [[1.96, 5.97, 6.58], [3.92, 4.84, 7.16], [1.97, 2.83, 7.59], [3.92, 1.05, 7.72], [1.96, 13.87, 8.37], [0.0, 4.35, 9.44], [1.96, 3.18, 10.06], [3.92, 1.31, 10.27], [0.0, 6.43, 10.65], [1.96, 5.31, 11.29], [1.96, 2.65, 12.39], [0.0, 1.53, 13.06], [0.0, 6.63, 13.32], [1.96, 4.78, 13.58], [0.0, 3.65, 14.24], [3.92, 0.99, 15.35], [0.0, 6.83, 16.02], [1.96, 4.98, 16.28], [3.92, 3.12, 16.54], [1.96, 1.99, 17.21], [3.92, 6.3, 18.32], [1.96, 5.17, 18.99], [0.0, 3.32, 19.25], [1.96, 1.46, 19.51], [0.0, 0.34, 20.18], [1.95, 4.62, 21.29], [3.9, 3.51, 21.99], [1.82, 1.65, 22.29], [1.99, 6.75, 22.53], [0.04, 5.58, 23.23], [3.63, 3.05, 24.3], [1.72, 1.8, 24.88], [3.76, 0.18, 24.82], [3.48, 5.1, 25.5], [1.57, 3.77, 26.27], [3.92, 12.93, 6.58], [1.96, 11.8, 7.16], [0.0, 9.79, 7.59], [1.96, 8.01, 7.72], [3.92, 6.9, 8.37], [1.96, 11.31, 9.44], [3.92, 10.14, 10.06], [1.96, 8.27, 10.27], [1.96, 13.4, 10.65], [0.0, 12.28, 11.29], [3.92, 9.62, 12.39], [1.96, 8.49, 13.06], [1.96, 13.6, 13.32], [3.92, 11.74, 13.58], [1.96, 10.62, 14.24], [1.96, 7.96, 15.35], [1.96, 13.79, 16.02], [0.0, 11.94, 16.28], [1.96, 10.09, 16.54], [0.0, 8.96, 17.21], [1.96, 13.26, 18.32], [0.0, 12.13, 18.99], [1.96, 10.28, 19.25], [3.92, 8.43, 19.51], [1.96, 7.3, 20.18], [0.02, 11.52, 21.28], [1.99, 10.43, 22.04], [0.15, 8.62, 22.41], [3.91, 13.68, 22.44], [1.94, 12.53, 23.15], [2.24, 10.02, 24.42], [0.25, 8.84, 25.06], [2.16, 7.11, 24.95], [2.37, 12.22, 25.44], [0.37, 11.18, 26.3], [0.98, 6.02, 39.61], [2.94, 7.41, 38.26], [0.98, 6.03, 36.78], [2.94, 7.42, 35.39], [0.97, 6.03, 33.94], [2.93, 7.42, 32.52], [1.0, 5.97, 31.13], [2.95, 7.41, 29.75], [1.04, 6.11, 28.41], [0.98, 8.8, 39.61], [2.94, 10.2, 38.26], [0.98, 8.81, 36.78], [2.94, 10.21, 35.39], [0.97, 8.82, 33.94], [2.93, 10.24, 32.51], [0.95, 8.85, 31.15], [2.84, 10.21, 29.62], [0.96, 8.74, 28.44], [0.98, 11.59, 39.61], [2.94, 12.98, 38.26], [0.98, 11.6, 36.78], [2.94, 12.99, 35.39], [0.97, 11.6, 33.94], [2.93, 13.02, 32.43], [0.93, 11.63, 31.02], [2.85, 12.93, 29.41], [0.71, 11.41, 28.07], [0.98, 0.45, 39.61], [2.94, 1.84, 38.26], [0.98, 0.46, 36.78], [2.94, 1.85, 35.39], [0.97, 0.46, 33.94], [2.94, 1.83, 32.42], [0.98, 0.46, 30.94], [3.01, 1.89, 29.43], [0.97, 0.45, 28.13], [0.98, 3.23, 39.61], [2.94, 4.63, 38.26], [0.98, 3.24, 36.78], [2.94, 4.64, 35.39], [0.97, 3.25, 33.94], [2.95, 4.6, 32.49], [1.02, 3.22, 31.0], [3.05, 4.6, 29.53], [1.2, 3.35, 27.99]], "largest_force_eV_per_A": 0.066}, "run_times": ["structure search with the learned potential PET-MAD and D3 (115 atoms): 179 s on 16 vCPUs (AMD EPYC).", "r²SCAN+rVV10 potentials and edges of a bulk crystal in our DFT code (5 atoms): 6 s on 16 vCPUs (AMD EPYC).", "HSE06 band edges of a bulk crystal in our DFT code (5 atoms): 7 s on 16 vCPUs (AMD EPYC).", "r²SCAN+rVV10 relaxation of a slab in our DFT code, 3 runs (45 to 115 atoms): 66 to 256 s each on 16 vCPUs (AMD EPYC).", "r²SCAN+rVV10 single point of a slab in our DFT code, 3 runs (45 to 115 atoms): 14 to 138 s each on 16 vCPUs (AMD EPYC, Intel Xeon)."]}